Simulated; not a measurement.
{"material": "Ia-3 Y₂O₃(110) on P-4m2 Si₃Ge(112) [diamond structure (110)]", "family": "junctions of semiconductors and insulators", "design": {"substrate": "Si3Ge", "film": "Y2O3", "fit": 1}, "method": "One abrupt interface between two stoichiometric slabs in vacuum, at 0 K, with the film strained to the substrate. Indices are on the axes of each space group's standard setting. Each crystal was relaxed beforehand in r²SCAN+rVV10 in VASP. The learned potential PET-MAD ranked its faces and endings, and with D3 chose the arrangement, and but for magnetic metals and some other magnets set the film's thinning and inner displacements and each slab's far face, which DFT holds as they are. r²SCAN+rVV10 in our DFT code (PAW, 480 eV, dipole correction) relaxed up to 6 Å on each side of the interface, and the same atoms of each slab alone, for up to three pairs of endings. The values are those of the pair with the highest work of separation less the cost of its two cuts, which is the potential's less what the bare slabs gain in DFT. Band edges are those of the unstrained bulk crystals in HSE06, plus any spin–orbit shift from r²SCAN in VASP, lined up by the atoms' potentials in each slab's middle, and followed to the interface along any field there.", "check_against_measurements": {"summary": "The valence offsets were compared with published measurements on 103 pairs, whatever face was measured, and the conduction offsets on 40, many of them derived from measured gaps. They were 0.91 and 0.93 eV off (root mean square). Half of the valence offsets were within 0.38 eV, but 19 missed by over 1 eV, and the worst by 3.9 eV. Sorted afterwards, those with a face that is said to be made neutral by a partly filled plane, or with a warning of a field, did no better than predicting no change, and those with a gap of over 6 eV were about 1.2 eV off. The work and the dipole are unchecked. About a fifth of the library was added after this comparison: most of its magnets, ordered alloys and semimetals, every crystal of over 24 atoms, and those with Pr, Nd or a noble gas.", "properties": {"valence offset": {"bar": "missed, with a mean error in a change of 0.92 eV, against a bar of 0.35 and 1.76 for predicting no change", "least_change_taken_as_resolved": "0.95 eV"}, "conduction offset": {"bar": "missed, with a mean error in a change of 0.70 eV, against a bar of 0.35 and 1.42 for predicting no change", "least_change_taken_as_resolved": "0.95 eV"}}}, "warnings": ["Si₃Ge is a small ordered cell, which stands for a crystal whose mixed atoms are usually disordered. Its gap and band edges may differ from a random one's by a few tenths of an eV.", "Only those faces of Y₂O₃ that have small cells were tried, so it may have one of lower energy.", "Nothing tests how far the two crystals would react in time, or whether this interface could be grown. Other faces, endings or oxygen contents can give very different values."], "caution": "Some of these results are doubtful; see the notes after them.", "substrate": {"formula": "Si3Ge", "space_group": "P-4m2", "lattice_lengths_A": [3.868, 3.868, 5.496], "face": "(112)", "cells_in_the_ending": 1, "outer_planes_before_relaxing": "Si₃Ge, Si₃Ge at 2.0 Å", "on_the_relaxed_bare_face": "each element's outermost atom lies at a depth of 0.0 Å for Ge and 0.2 Å for Si", "hse06_gap_eV": 0.82, "r2scan_rvv10_gap_without_spin_orbit_coupling_eV": 0.47, "spin_orbit_coupling_included": true, "bare_ionisation_energy_eV": 5.29, "bare_electron_affinity_eV": 4.47}, "film": {"formula": "Y2O3", "space_group": "Ia-3", "lattice_lengths_A": [10.585, 10.585, 10.585], "face": "(110)", "cells_in_the_ending": 1, "outer_planes_before_relaxing": "Y₃O₃, YO₃ at 0.4 Å, YO₃ at 1.9 Å, Y₃O₂ at 2.2 Å", "on_the_relaxed_bare_face": "each element's outermost atom lies at a depth of 0.0 Å for O and 0.1 Å for Y", "note": "The lattice lengths are the unstrained crystal's, and the bare levels the strained film's.", "hse06_gap_eV": 5.68, "r2scan_rvv10_gap_without_spin_orbit_coupling_eV": 4.61, "spin_orbit_coupling_included": true, "bare_ionisation_energy_eV": 6.02, "bare_electron_affinity_eV": 0.35}, "fit": "1 cell of Y₂O₃(110) on 2 of Si₃Ge(112), with [1-11] along [20-1], in 84.8 Å² and 204 atoms; the film is strained by +3.6% and +3.4% in the plane and −2.5% along its normal", "values": {"valence_offset_eV": -4.11, "conduction_offset_eV": 0.74, "work_of_separation_J_per_m2": 2.01, "shortest_distance_across_A": 1.7, "interface_dipole_eV": -3.38, "alignment": "straddling (type I), with the lower conduction edge in Si₃Ge and the higher valence edge in Si₃Ge"}, "standard_errors": {"work_of_separation_J_per_m2": 0.03, "valence_offset_eV": 0.34, "conduction_offset_eV": 0.34, "interface_dipole_eV": 0.41, "shortest_distance_across_A": 0.01}, "definitions": {"valence_offset_eV": "The film's valence edge less the substrate's.", "conduction_offset_eV": "The film's conduction edge less the substrate's.", "work_of_separation_J_per_m2": "The energy to part the interface into two relaxed slabs, with the film still strained.", "shortest_distance_across_A": "The shortest distance between an atom of the substrate and one of the film.", "interface_dipole_eV": "How far joining raises the film's levels against the substrate's, from where a common vacuum level puts them.", "standard_errors": "Rough allowances for tied endings, a field in a slab, charge in r²SCAN's bands or a semimetal's gap on the k-mesh. They aren't statistical, and leave out the method's own error."}, "search": ["the learned potential PET-MAD, with D3's dispersion, relaxed 64 placings of 2 pairs of endings, and has a work of separation of 2.04 J/m² for this one", "Si₃Ge ends, before relaxing and in one cell of its face, in Si₃Ge, Si₃Ge at 2.0 Å", "Y₂O₃ ends, before relaxing and in one cell of its face, in Y₃O₃, YO₃ at 0.4 Å, YO₃ at 1.9 Å, Y₃O₂ at 2.2 Å", "Si₃Ge's indices are on its ordered cell's axes, and its (112) is the (110) face of its parent diamond structure", "the far face of Si₃Ge, away from the interface, is capped with hydrogen, which the count of atoms includes"], "other_endings": ["in the same DFT with Y₂O₃ ending in YO₃, Y₃O₂ at 0.4 Å, O at 0.6 Å, Y₃O₃ at 2.1 Å, which ranks 0.05 J/m² behind: valence offset −3.42 eV, conduction offset +1.43 eV, dipole −2.55 eV and work of separation 1.95 J/m², with a bare ionisation energy of 6.16 eV for Y₂O₃ and O–Si nearest across (its joined cell's furthest atom, of O, moved 0.53 Å; less sure, for states deep in a bare slab's gap)", "another pair of endings ties with the first, in this ranking or in the potential's alone, so its values could have come first"], "bonding": "shortest distance across 1.70 Å (O–Si, the film's atom first); contacts within 1.17 times their covalent radii and 0.7 Å of both atoms' shortest: O–Si 4.7 per nm² at 1.70–1.78 Å, Y–Si 2.4 per nm² at 2.85–2.91 Å, Y–Ge 3.5 per nm² at 2.93–3.42 Å", "structure": {"cell_A": [[5.47, 7.754, 0.0], [-5.47, 7.754, 0.0], [0.0, 0.0, 56.0]], "symbols": "Si Ge Si Si Si Ge Si Si Si Ge Si Si Si Ge Si Si Si Ge Si Si Si Ge Si Si Si Ge Si Si Si Ge Si Si Si Ge Si Si Si Ge Si Si Si Ge Si Si Si Ge Si Si H H H H Si Ge Si Si Si Ge Si Si Si Ge Si Si Si Ge Si Si Si Ge Si Si Si Ge Si Si Si Ge Si Si Si Ge Si Si Si Ge Si Si Si Ge Si Si Si Ge Si Si Si Ge Si Si H H H H O Y O O Y Y O O Y O Y O O O Y Y O O O Y O Y O O Y Y O O Y O Y O O O Y Y O O O Y O Y O O Y Y O O Y O Y O O O Y Y O O O Y O Y O O Y Y O O Y O Y O O O Y Y O O O Y O Y O O Y Y O O Y O Y O O O Y Y O O O Y", "substrate_atoms": 104, "positions_from_the_learned_potential_A": [[1.41, 3.8, 8.69], [2.72, 5.78, 8.71], [-2.75, 9.62, 8.73], [1.35, 7.72, 8.73], [-1.36, 9.61, 10.62], [0.01, 3.82, 10.62], [-0.0, 7.69, 10.64], [-1.37, 13.53, 10.65], [1.37, 7.66, 12.55], [-2.74, 9.63, 12.57], [2.74, 5.75, 12.57], [1.37, 3.84, 12.59], [-1.37, 13.48, 14.48], [0.0, 7.68, 14.5], [0.0, 3.8, 14.5], [-1.37, 9.64, 14.52], [1.37, 3.79, 16.42], [2.74, 5.75, 16.44], [-2.74, 9.63, 16.44], [1.37, 7.71, 16.46], [-1.37, 9.62, 18.36], [-0.0, 3.82, 18.38], [0.0, 7.7, 18.38], [-1.37, 13.54, 18.4], [1.37, 7.69, 20.3], [-2.74, 9.65, 20.32], [2.74, 5.77, 20.32], [1.37, 3.85, 20.34], [-1.37, 13.51, 22.24], [0.0, 7.72, 22.26], [0.0, 3.84, 22.26], [-1.37, 9.68, 22.28], [1.37, 3.83, 24.18], [2.74, 5.79, 24.2], [-2.74, 9.67, 24.2], [1.37, 7.75, 24.22], [-1.39, 9.62, 26.16], [-0.01, 3.84, 26.12], [-0.01, 7.72, 26.1], [4.1, 5.81, 26.19], [1.37, 7.69, 27.99], [-2.72, 9.61, 28.19], [2.73, 5.77, 28.11], [1.4, 3.83, 28.04], [-1.32, 13.45, 30.04], [5.43, 7.73, 30.1], [0.05, 3.82, 29.92], [-1.08, 9.65, 30.07], [0.53, 3.8, 7.49], [3.62, 5.8, 7.47], [-1.89, 9.59, 7.5], [0.48, 7.72, 7.51], [1.41, 11.55, 8.69], [-2.75, 5.78, 8.71], [2.72, 9.62, 8.73], [-4.12, 7.72, 8.73], [4.11, 9.61, 10.62], [0.01, 11.57, 10.62], [-0.0, 15.44, 10.64], [-1.37, 5.77, 10.65], [-4.1, 7.66, 12.55], [2.73, 9.63, 12.57], [-2.73, 5.75, 12.57], [1.37, 11.59, 12.59], [-1.37, 5.72, 14.48], [0.0, 15.44, 14.5], [-0.0, 11.56, 14.5], [4.1, 9.64, 14.52], [1.37, 11.55, 16.42], [-2.74, 5.75, 16.44], [2.74, 9.63, 16.44], [-4.1, 7.71, 16.46], [4.1, 9.62, 18.36], [0.0, 11.58, 18.38], [0.0, 15.45, 18.38], [-1.37, 5.78, 18.4], [-4.1, 7.69, 20.3], [2.74, 9.65, 20.32], [-2.74, 5.77, 20.32], [1.37, 11.61, 20.34], [-1.37, 5.76, 22.24], [0.0, 15.47, 22.26], [0.0, 11.6, 22.26], [4.1, 9.68, 22.28], [1.37, 11.58, 24.18], [-2.74, 5.79, 24.2], [2.74, 9.67, 24.2], [-4.1, 7.75, 24.22], [4.1, 9.64, 26.12], [-0.03, 11.6, 26.1], [-0.0, 15.48, 26.12], [-1.38, 5.82, 26.19], [-4.19, 7.7, 28.1], [2.69, 9.68, 28.05], [-2.75, 5.82, 28.12], [1.36, 11.66, 28.02], [-1.2, 5.77, 29.95], [0.21, 7.67, 30.02], [0.12, 11.62, 29.95], [-1.37, 1.98, 29.98], [0.53, 11.55, 7.49], [-1.85, 5.8, 7.47], [3.58, 9.59, 7.5], [-4.99, 7.72, 7.51], [-2.05, 4.05, 48.53], [-0.65, 9.33, 48.31], [-2.11, 7.69, 48.46], [4.09, 7.93, 48.27], [-0.78, 5.81, 48.15], [-0.71, 13.61, 48.14], [0.15, 11.49, 48.22], [0.68, 4.12, 47.94], [-0.77, 2.34, 48.0], [0.69, 7.73, 47.93], [1.97, 11.88, 46.86], [3.25, 5.59, 46.68], [-1.82, 9.78, 46.59], [0.71, 13.89, 46.58], [-3.12, 7.8, 46.49], [2.45, 7.8, 46.6], [0.74, 1.67, 46.38], [-1.88, 5.77, 46.28], [3.23, 9.98, 46.35], [1.99, 3.64, 46.28], [0.76, 7.91, 44.97], [-0.73, 13.3, 44.83], [0.79, 11.49, 44.9], [0.37, 4.07, 44.72], [-0.69, 1.97, 44.64], [-0.68, 9.72, 44.62], [3.71, 7.62, 44.58], [-2.16, 7.96, 44.41], [-0.66, 6.13, 44.43], [-2.11, 11.58, 44.33], [2.05, 8.06, 43.05], [0.88, 1.71, 43.0], [0.45, 13.67, 42.99], [3.36, 10.05, 42.89], [1.72, 11.66, 42.83], [1.68, 3.91, 42.83], [-2.1, 5.52, 42.77], [0.44, 9.66, 42.66], [0.87, 6.11, 42.66], [-3.42, 7.51, 42.61], [-2.1, 11.78, 41.32], [-0.65, 1.69, 41.23], [3.31, 7.61, 41.24], [-1.75, 7.95, 41.1], [-0.68, 13.6, 41.01], [-0.68, 5.85, 41.01], [0.4, 3.75, 40.91], [0.8, 11.84, 40.77], [-0.71, 10.01, 40.78], [-4.72, 7.67, 40.7], [2.06, 4.19, 39.4], [-2.23, 5.59, 39.35], [3.67, 9.8, 39.35], [0.75, 6.18, 39.24], [2.39, 7.79, 39.18], [-3.03, 7.79, 39.18], [0.75, 9.41, 39.12], [3.67, 5.78, 39.02], [-2.24, 9.99, 39.01], [2.06, 11.39, 38.96], [-4.72, 7.91, 37.67], [-0.71, 5.57, 37.58], [0.8, 3.74, 37.59], [0.39, 11.83, 37.45], [-0.68, 9.73, 37.36], [-0.68, 1.97, 37.36], [-1.75, 7.63, 37.27], [3.31, 7.97, 37.12], [-0.65, 13.88, 37.13], [-2.1, 3.79, 37.05], [-3.4, 8.05, 35.73], [0.87, 9.45, 35.66], [0.43, 5.94, 35.67], [-2.08, 10.04, 35.51], [1.76, 3.9, 35.59], [1.69, 11.66, 35.57], [3.37, 5.52, 35.45], [0.43, 1.93, 35.39], [0.87, 13.83, 35.4], [2.07, 7.49, 35.35], [-2.05, 3.98, 33.94], [-0.58, 9.41, 33.91], [-2.02, 7.6, 33.92], [3.74, 7.9, 33.73], [-0.6, 5.85, 33.67], [-0.58, 13.57, 33.71], [0.35, 11.44, 33.63], [0.93, 4.22, 33.51], [-0.62, 2.19, 33.5], [0.86, 7.66, 33.37], [2.03, 11.94, 32.16], [3.34, 5.6, 31.62], [-1.72, 9.68, 31.66], [1.14, 13.84, 32.54], [-3.14, 7.73, 31.94], [2.47, 7.73, 31.92], [-4.26, 9.45, 32.56], [-1.85, 5.76, 31.53], [3.26, 9.85, 31.5], [2.11, 3.54, 31.87]], "relaxed_positions_A": [[1.41, 3.8, 8.69], [2.72, 5.78, 8.71], [-2.75, 9.62, 8.73], [1.35, 7.72, 8.73], [-1.36, 9.61, 10.62], [0.01, 3.82, 10.62], [-0.0, 7.69, 10.64], [-1.37, 13.53, 10.65], [1.37, 7.66, 12.55], [-2.74, 9.63, 12.57], [2.74, 5.75, 12.57], [1.37, 3.84, 12.59], [-1.37, 13.48, 14.48], [0.0, 7.68, 14.5], [0.0, 3.8, 14.5], [-1.37, 9.64, 14.52], [1.37, 3.79, 16.42], [2.74, 5.75, 16.44], [-2.74, 9.63, 16.44], [1.37, 7.71, 16.46], [-1.37, 9.62, 18.36], [0.0, 3.82, 18.38], [0.0, 7.7, 18.38], [-1.37, 13.54, 18.4], [1.37, 7.69, 20.3], [-2.74, 9.65, 20.32], [2.74, 5.77, 20.32], [1.37, 3.85, 20.34], [-1.37, 13.51, 22.24], [0.0, 7.72, 22.26], [0.0, 3.84, 22.26], [-1.37, 9.68, 22.28], [1.37, 3.83, 24.18], [2.74, 5.79, 24.2], [-2.74, 9.67, 24.2], [1.37, 7.75, 24.22], [-1.39, 9.63, 26.17], [-0.01, 3.84, 26.11], [-0.01, 7.72, 26.1], [4.1, 5.8, 26.18], [1.38, 7.69, 27.96], [-2.71, 9.61, 28.22], [2.73, 5.76, 28.12], [1.4, 3.83, 28.03], [-1.32, 13.46, 30.03], [5.42, 7.75, 30.1], [0.06, 3.82, 29.92], [-1.06, 9.65, 30.06], [0.53, 3.8, 7.49], [3.62, 5.8, 7.47], [-1.89, 9.59, 7.5], [0.48, 7.72, 7.51], [1.41, 11.55, 8.69], [-2.75, 5.78, 8.71], [2.72, 9.62, 8.73], [-4.12, 7.72, 8.73], [4.11, 9.61, 10.62], [0.01, 11.57, 10.62], [-0.0, 15.44, 10.64], [-1.37, 5.77, 10.65], [-4.1, 7.66, 12.55], [2.73, 9.63, 12.57], [-2.73, 5.75, 12.57], [1.37, 11.59, 12.59], [-1.37, 5.72, 14.48], [0.0, 15.44, 14.5], [0.0, 11.56, 14.5], [4.1, 9.64, 14.52], [1.37, 11.55, 16.42], [-2.74, 5.75, 16.44], [2.74, 9.63, 16.44], [-4.1, 7.71, 16.46], [4.1, 9.62, 18.36], [0.0, 11.58, 18.38], [0.0, 15.45, 18.38], [-1.37, 5.78, 18.4], [-4.1, 7.69, 20.3], [2.74, 9.65, 20.32], [-2.74, 5.77, 20.32], [1.37, 11.61, 20.34], [-1.37, 5.76, 22.24], [0.0, 15.47, 22.26], [0.0, 11.6, 22.26], [4.1, 9.68, 22.28], [1.37, 11.58, 24.18], [-2.74, 5.79, 24.2], [2.74, 9.67, 24.2], [-4.1, 7.75, 24.22], [4.1, 9.64, 26.12], [-0.03, 11.6, 26.09], [0.0, 15.48, 26.13], [-1.38, 5.81, 26.18], [-4.19, 7.71, 28.1], [2.69, 9.68, 28.05], [-2.75, 5.82, 28.13], [1.37, 11.66, 28.0], [-1.19, 5.77, 29.95], [0.22, 7.66, 30.0], [0.14, 11.62, 29.95], [-1.38, 1.99, 29.96], [0.53, 11.55, 7.49], [-1.85, 5.8, 7.47], [3.58, 9.59, 7.5], [-4.99, 7.72, 7.51], [-2.04, 4.08, 48.47], [-0.65, 9.35, 48.25], [-2.1, 7.71, 48.4], [4.1, 7.95, 48.22], [-0.77, 5.83, 48.09], [-0.7, 13.63, 48.08], [0.16, 11.51, 48.16], [0.69, 4.15, 47.89], [-0.76, 2.36, 47.94], [0.69, 7.76, 47.88], [1.98, 11.9, 46.8], [3.26, 5.62, 46.62], [-1.81, 9.8, 46.53], [0.72, 13.92, 46.52], [-3.11, 7.82, 46.44], [2.46, 7.82, 46.54], [0.75, 1.7, 46.32], [-1.87, 5.8, 46.22], [3.23, 10.01, 46.29], [2.0, 3.67, 46.22], [0.76, 7.94, 44.91], [-0.72, 13.33, 44.78], [0.8, 11.51, 44.84], [0.38, 4.1, 44.66], [-0.68, 1.99, 44.58], [-0.67, 9.74, 44.56], [3.72, 7.64, 44.52], [-2.15, 7.99, 44.35], [-0.65, 6.15, 44.37], [-2.1, 11.6, 44.27], [2.06, 8.09, 42.99], [0.88, 1.74, 42.94], [0.46, 13.69, 42.94], [3.37, 10.08, 42.83], [1.73, 11.68, 42.77], [1.68, 3.93, 42.77], [-2.1, 5.54, 42.71], [0.45, 9.68, 42.6], [0.88, 6.13, 42.6], [-3.41, 7.54, 42.55], [-2.1, 11.81, 41.26], [-0.64, 1.72, 41.17], [3.32, 7.64, 41.18], [-1.74, 7.98, 41.04], [-0.67, 13.63, 40.95], [-0.67, 5.87, 40.95], [0.4, 3.77, 40.86], [0.81, 11.86, 40.71], [-0.7, 10.03, 40.72], [-4.71, 7.7, 40.64], [2.07, 4.21, 39.34], [-2.22, 5.62, 39.29], [3.68, 9.82, 39.29], [0.75, 6.21, 39.18], [2.39, 7.82, 39.12], [-3.03, 7.82, 39.12], [0.76, 9.43, 39.07], [3.67, 5.81, 38.96], [-2.23, 10.01, 38.95], [2.07, 11.42, 38.9], [-4.72, 7.93, 37.61], [-0.7, 5.6, 37.52], [0.81, 3.76, 37.53], [0.4, 11.85, 37.39], [-0.67, 9.75, 37.3], [-0.67, 2.0, 37.3], [-1.74, 7.65, 37.21], [3.32, 7.99, 37.07], [-0.64, 13.91, 37.07], [-2.1, 3.82, 36.99], [-3.4, 8.09, 35.64], [0.88, 9.46, 35.63], [0.45, 5.95, 35.63], [-2.08, 10.06, 35.49], [1.76, 3.92, 35.52], [1.7, 11.68, 35.49], [3.38, 5.54, 35.42], [0.42, 1.96, 35.35], [0.88, 13.85, 35.37], [2.08, 7.51, 35.28], [-2.03, 3.99, 33.91], [-0.58, 9.42, 33.85], [-1.99, 7.61, 33.9], [3.75, 7.91, 33.7], [-0.59, 5.86, 33.61], [-0.58, 13.58, 33.65], [0.37, 11.45, 33.61], [0.95, 4.25, 33.45], [-0.6, 2.19, 33.43], [0.88, 7.68, 33.34], [2.05, 11.95, 32.12], [3.35, 5.62, 31.62], [-1.69, 9.67, 31.66], [1.19, 13.86, 32.56], [-3.13, 7.74, 31.87], [2.48, 7.75, 31.85], [-4.16, 9.46, 32.64], [-1.84, 5.77, 31.53], [3.25, 9.86, 31.49], [2.15, 3.54, 31.83]], "largest_force_eV_per_A": 0.042}, "notes_on_the_results": {"warnings": ["Alone, the slab of Si₃Ge has states deep in its gap, as a face that isn't fully reconstructed does. Its bare levels, the dipole and the work may therefore be far from a real surface's, and so may the line-up where the crystals hardly bond.", "In the slab of Y₂O₃, the elements' potentials have shifted from the bulk's by amounts that differ by 0.27 eV, and their mean places its edges."]}, "run_times": ["structure search with the learned potential PET-MAD and D3 (204 atoms): 657 s on 16 vCPUs (AMD EPYC).", "r²SCAN+rVV10 potentials and edges of a bulk crystal in our DFT code, 2 runs (4 to 40 atoms): 4 to 9 s each on 16 vCPUs (AMD EPYC).", "HSE06 band edges of a bulk crystal in our DFT code (4 atoms): 7 s on 16 vCPUs (AMD EPYC).", "HSE06 band edges of a bulk crystal in our DFT code (40 atoms): 12 s on 60 vCPUs (AMD EPYC).", "r²SCAN+rVV10 relaxation of a slab in our DFT code, 5 runs (100 to 204 atoms): 103 to 1,262 s each on 16 vCPUs (AMD EPYC, Intel Xeon).", "r²SCAN+rVV10 single point of a slab in our DFT code, 2 runs (204 atoms): 320 to 357 s each on 60 vCPUs (Intel Xeon).", "r²SCAN+rVV10 single point of a slab in our DFT code, 3 runs (100 to 104 atoms): 108 to 158 s each on 16 vCPUs (AMD EPYC, Intel Xeon)."]}